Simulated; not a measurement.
{"series": "Adsorption of the compounds MCl5 on bare wurtzite ZnO(10-10)", "what_changes": "the central atom M", "about": "These values are gathered from the members' own records, and the series may have further members that aren't given here. A pair of members is compared in the methods that have both. The methods disagree on it if two put it in opposite orders, each by more than any stated margin, and it's otherwise too close to tell if one is within that margin. Signs are counted likewise. A percentage is null where the mean size is within the margin. Agreement between methods doesn't show that they're right.", "quantities": [{"quantity": "adsorption energy, in eV", "methods_and_checks": ["Plane-wave PAW DFT, with one adsorbate in a periodic slab's cell. A learned potential proposed the poses, r²SCAN+rVV10 relaxed the best, and the other functionals took its lowest structure, which they relaxed again on metals and left as it was elsewhere, so another form may be lower in them. Each value is for the lowest structure found in which the adsorbate stays whole, counted from the clean slab and the free adsorbate, and is negative for binding. A member that reacted in every start, or in effect in its lowest structure, is missing. Reactions weren't searched for and no barrier was calculated, so a member with no remark on a lower product may be only metastable too. Members can also differ in their cell, as each one's coverage shows, and unlike surfaces in their slab's thickness and in how fully they're ended."], "members": [{"member": "MoCl5", "note": "0.7 per nm²; Mo bonded to the surface's O at 1.85 Å, with 1 Zn–O bond of the slab opened; its class is unchecked against measurements", "r²SCAN+rVV10": -3.75, "rev-vdW-DF2": -3.19, "RPBE-D3": -3.38, "HSE06-D3": -3.82, "ωB97M-V": -3.91}, {"member": "TaCl5", "note": "0.7 per nm²; Ta bonded to the surface's O at 1.88 Å, with 1 Zn–O bond of the slab opened; the search also met a lower product of a reaction, at -4.06 eV in r²SCAN+rVV10; its class is unchecked against measurements", "r²SCAN+rVV10": -3.95, "rev-vdW-DF2": -3.37, "RPBE-D3": -3.34, "HSE06-D3": -4.22, "ωB97M-V": -4.2}, {"member": "WCl5", "note": "0.7 per nm²; W bonded to the surface's O at 1.88 Å, with 1 Zn–O bond of the slab opened; its class is unchecked against measurements", "r²SCAN+rVV10": -3.77, "rev-vdW-DF2": -3.24, "RPBE-D3": -3.16, "HSE06-D3": -3.93, "ωB97M-V": -4.0}], "agreement": {"margin": 0.05, "all methods": {"on_each_member's_sign": {"agree": 3, "disagree": 0}, "on_each_pair's_order": {"agree": 1, "disagree": 1, "too_close_to_tell": 1}}, "rev-vdW-DF2 against r²SCAN+rVV10": {"on_each_member's_sign": {"agree": 3, "disagree": 0}, "on_each_pair's_order": {"agree": 2, "disagree": 0, "too_close_to_tell": 1}, "mean_difference": 0.557, "mean_absolute_difference_as_percent_of_the_mean_size": 14.6, "mean_absolute_difference_in_changes_between_members_as_percent_of_their_mean_size": 25.0}, "RPBE-D3 against r²SCAN+rVV10": {"on_each_member's_sign": {"agree": 3, "disagree": 0}, "on_each_pair's_order": {"agree": 1, "disagree": 0, "too_close_to_tell": 2}, "mean_difference": 0.53, "mean_absolute_difference_as_percent_of_the_mean_size": 13.9, "mean_absolute_difference_in_changes_between_members_as_percent_of_their_mean_size": 120.0}, "HSE06-D3 against r²SCAN+rVV10": {"on_each_member's_sign": {"agree": 3, "disagree": 0}, "on_each_pair's_order": {"agree": 2, "disagree": 0, "too_close_to_tell": 1}, "mean_difference": -0.167, "mean_absolute_difference_as_percent_of_the_mean_size": 4.4, "mean_absolute_difference_in_changes_between_members_as_percent_of_their_mean_size": 100.0}, "ωB97M-V against r²SCAN+rVV10": {"on_each_member's_sign": {"agree": 3, "disagree": 0}, "on_each_pair's_order": {"agree": 2, "disagree": 0, "too_close_to_tell": 1}, "mean_difference": -0.213, "mean_absolute_difference_as_percent_of_the_mean_size": 5.6, "mean_absolute_difference_in_changes_between_members_as_percent_of_their_mean_size": 45.0}}}]}